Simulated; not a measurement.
{"material": "Fm-3m Co(111) on P6₃/mmc SrAgP(0001)", "family": "metals on semiconductors and insulators", "design": {"substrate": "SrAgP", "film": "Co Fm-3m", "fit": 1}, "method": "One abrupt interface between two stoichiometric slabs in vacuum, at 0 K, with the film strained to the substrate. Indices are on the axes of each space group's standard setting. Each crystal was relaxed beforehand in r²SCAN+rVV10 in VASP. The learned potential PET-MAD ranked its faces and endings, and with D3 chose the arrangement, and but for magnetic metals and some other magnets set the film's thinning and inner displacements and each slab's far face, which DFT holds as they are. r²SCAN+rVV10 in our DFT code (PAW, 480 eV, dipole correction) relaxed up to 6 Å on each side of the interface, and the same atoms of each slab alone, for up to three pairs of endings. The values are those of the pair with the highest work of separation less the cost of its two cuts, which is the potential's less what the bare slabs gain in DFT. Band edges are those of the unstrained bulk crystals in HSE06, plus any spin–orbit shift from r²SCAN in VASP, lined up by the atoms' potentials in each slab's middle, and followed to the interface along any field there.", "check_against_measurements": {"summary": "The barriers were compared with published measurements on 249 pairs, whatever face was measured and with a pair's two barriers related by its measured gap, and were 0.45 eV off for electrons and 0.53 for holes (root mean square), with the largest misses on wide gaps. Their differences between two substrates under one metal beat predicting none, though for electrons only narrowly without the gaps of over 5 eV, but those between two metals on one substrate didn't: they were 0.44 eV off against 0.38, though 70% of those measured at 0.2 eV or more had the right sign. The works were compared with those of 62 pairs, mostly from liquid drops on ceramics or glass and then raised by 28% (the median by which the solid metals' calculated surface energies exceed their liquids' measured surface tensions), and were 0.76 J/m² too high on average, most of all on nitrides, SiC and diamond, and their differences were worse than predicting none (1.04 against 0.54 J/m²). The dipole is unchecked. Where two metals' barriers were calculated to differ by 0.65 eV or more, the measured difference was typically a third of that, so a ranking of metals is the calculation's, and may not hold in real contacts. The 25 electron barriers that were calculated at 0.6 eV or less, with 1.5 eV or more for holes, were 0.5 eV too low on average. About a fifth of the library was added after this comparison: most of its magnets, ordered alloys and semimetals, every crystal of over 24 atoms, and those with Pr, Nd or a noble gas. Eleven electron barriers with those metals, seven of them Cr's, were then 0.77 eV off, or 0.43 without Cr on BN, which was 2.2 eV too low. Three more were stopped unfinished.", "properties": {"electron barrier": {"bar": "missed, with an error in a change of substrate of 0.63 eV, against a bar of 0.40 and 1.31 for predicting no change", "least_change_taken_as_resolved": "0.65 eV"}, "hole barrier": {"bar": "missed, with an error in a change of substrate of 0.80 eV, against a bar of 0.40 and 1.71 for predicting no change", "least_change_taken_as_resolved": "0.8 eV"}}, "failed": {"a barrier's change between two metals on one substrate": "an error of 0.44 eV, against a bar of 0.40 and 0.38 for predicting no change", "work of separation": "an error in a change of 1.04 J/m², against a bar of 0.45 and 0.54 for predicting no change"}}, "known_limit": "Against measurements of liquid metals on crystals with a gap, this method's works of separation did worse than predicting no change. They are those of ideal, clean faces, and can be many times the measured ones, above all on diamond, SiC and nitrides.", "warnings": ["Nothing tests how far the two crystals would react in time, or whether this interface could be grown. Other faces, endings or oxygen contents can give very different values."], "caution": "Some of these results are doubtful; see the notes after them.", "substrate": {"formula": "SrAgP", "space_group": "P6_3/mmc", "lattice_lengths_A": [4.394, 4.394, 8.251], "face": "(0001)", "cells_in_the_ending": 2, "outer_planes_before_relaxing": "AgP, Sr₂ at 2.1 Å", "on_the_relaxed_bare_face": "each element's outermost atom lies at a depth of 0.0 Å for Ag, 0.6 Å for P and 2.3 Å for Sr", "hse06_gap_eV": 0.94, "r2scan_rvv10_gap_without_spin_orbit_coupling_eV": 0.6, "spin_orbit_coupling_included": true, "bare_ionisation_energy_eV": 4.58, "bare_electron_affinity_eV": 3.63}, "film": {"formula": "Co", "space_group": "Fm-3m", "lattice_lengths_A": [3.502, 3.502, 3.502], "face": "(111)", "cells_in_the_ending": 1, "outer_planes_before_relaxing": "Co, Co at 2.0 Å", "note": "The lattice lengths are the unstrained crystal's, and the bare levels the strained film's.", "bare_work_function_eV": 5.08}, "fit": "6 cells of Co(111) on 2 of SrAgP(0001), with [1-21] along [2-1-10], in 33.4 Å² and 72 atoms; the film is strained by +2.4% and +2.4% in the plane and −2.7% along its normal", "values": {"electron_barrier_eV": 0.85, "hole_barrier_eV": 0.09, "work_of_separation_J_per_m2": 2.28, "shortest_distance_across_A": 2.24, "interface_dipole_eV": 0.59}, "standard_errors": {"electron_barrier_eV": 0.2, "hole_barrier_eV": 0.2, "interface_dipole_eV": 0.2}, "definitions": {"electron_barrier_eV": "The substrate's conduction edge less the Fermi level.", "hole_barrier_eV": "The Fermi level less the substrate's valence edge.", "work_of_separation_J_per_m2": "The energy to part the interface into two relaxed slabs, with the film still strained.", "shortest_distance_across_A": "The shortest distance between an atom of the substrate and one of the film.", "interface_dipole_eV": "How far joining raises the film's levels against the substrate's, from where a common vacuum level puts them.", "standard_errors": "Rough allowances for tied endings, a field in a slab, charge in r²SCAN's bands or a semimetal's gap on the k-mesh. They aren't statistical, and leave out the method's own error."}, "search": ["the learned potential PET-MAD, with D3's dispersion, relaxed 32 placings of 2 pairs of endings, and has a work of separation of 2.76 J/m² for this one", "SrAgP(0001) is made neutral by a partly filled outer plane, and ends, before relaxing and in 2 cells of its face, in AgP, Sr₂ at 2.1 Å", "the potential has no spin, and was given Ni in place of Co", "in the search, ferromagnetic Co kept its bulk's structure throughout"], "other_endings": ["1 more pair of endings gave no result in DFT"], "bonding": "shortest distance across 2.24 Å (Co–P, the film's atom first); contacts within 1.17 times their covalent radii and 0.7 Å of both atoms' shortest: Co–P 9.0 per nm² at 2.24–2.26 Å, Co–Ag 9.0 per nm² at 2.69–2.71 Å, Co–Sr 9.0 per nm² at 3.07–3.23 Å", "structure": {"cell_A": [[-2.197, 3.805, 0.0], [-6.591, -3.805, 0.0], [0.0, 0.0, 50.4]], "symbols": "Ag P Sr Sr Ag P Ag P Sr Sr Ag P Ag P Sr Sr Ag P Ag P Sr Sr Ag P Ag P Sr Sr Ag P Ag P Sr Sr Ag P Co Co Co Co Co Co Co Co Co Co Co Co Co Co Co Co Co Co Co Co Co Co Co Co Co Co Co Co Co Co Co Co Co Co Co Co", "substrate_atoms": 36, "positions_from_the_learned_potential_A": [[-4.01, 2.76, 7.45], [-2.26, 1.23, 8.07], [-2.3, 3.75, 9.76], [-4.3, 0.06, 9.86], [-2.17, 1.28, 11.87], [-2.21, -1.27, 11.92], [-6.6, 1.26, 11.78], [-6.57, -1.26, 11.82], [0.0, 0.0, 13.91], [-4.39, 0.0, 13.91], [-4.39, 2.54, 15.97], [-2.2, 1.27, 15.97], [-6.59, -1.27, 15.97], [-4.39, -2.54, 15.97], [0.0, 0.0, 18.03], [-4.39, 0.0, 18.03], [-2.2, 1.27, 20.09], [-4.39, 2.54, 20.09], [-4.39, -2.54, 20.09], [-6.59, -1.27, 20.09], [0.0, 0.0, 22.16], [-4.39, 0.0, 22.16], [-4.39, 2.54, 24.22], [-2.2, 1.27, 24.22], [-6.59, -1.27, 24.22], [-4.39, -2.54, 24.22], [0.0, 0.0, 26.28], [-4.39, 0.0, 26.28], [-2.16, 1.28, 28.16], [-4.41, 2.52, 28.19], [-4.42, -2.54, 28.63], [-6.6, -1.27, 28.3], [-2.56, 3.58, 30.43], [-3.95, 0.26, 30.41], [-6.48, -1.22, 30.89], [-4.28, -2.46, 31.56], [-5.01, -1.19, 42.95], [-4.28, 0.08, 40.98], [-3.55, -1.19, 39.01], [-5.01, -1.19, 37.04], [-4.28, 0.08, 35.08], [-3.55, -1.19, 33.11], [-7.21, -2.46, 42.95], [-6.48, -1.19, 40.98], [-5.75, -2.46, 39.01], [-7.21, -2.46, 37.04], [-6.48, -1.19, 35.08], [-5.75, -2.46, 33.11], [-7.21, 0.08, 42.95], [-4.28, -2.46, 40.98], [-5.75, 0.08, 39.01], [-7.21, 0.08, 37.04], [-4.28, -2.46, 35.08], [-5.75, 0.08, 33.11], [-2.82, 0.08, 42.95], [-2.08, 1.34, 40.98], [-1.35, 0.08, 39.01], [-2.82, 0.08, 37.04], [-2.08, 1.34, 35.08], [-1.35, 0.08, 33.11], [-2.82, 2.61, 42.95], [-6.48, -3.73, 40.98], [-7.94, -1.19, 39.01], [-2.82, 2.61, 37.04], [-6.48, -3.73, 35.08], [-7.94, -1.19, 33.11], [-5.01, 1.34, 42.95], [-2.08, -1.19, 40.98], [-3.55, 1.34, 39.01], [-5.01, 1.34, 37.04], [-2.08, -1.19, 35.08], [-3.55, 1.34, 33.11]], "relaxed_positions_A": [[-4.01, 2.76, 7.45], [-2.26, 1.23, 8.07], [-2.3, 3.75, 9.76], [-4.3, 0.06, 9.86], [-2.17, 1.28, 11.87], [-2.21, -1.27, 11.92], [-6.6, 1.26, 11.78], [-6.57, -1.26, 11.82], [0.0, 0.0, 13.91], [-4.39, 0.0, 13.91], [-4.39, 2.54, 15.97], [-2.2, 1.27, 15.97], [-6.59, -1.27, 15.97], [-4.39, -2.54, 15.97], [0.0, 0.0, 18.03], [-4.39, 0.0, 18.03], [-2.2, 1.27, 20.09], [-4.39, 2.54, 20.09], [-4.39, -2.54, 20.09], [-6.59, -1.27, 20.09], [0.0, 0.0, 22.16], [-4.39, 0.0, 22.16], [-4.39, 2.54, 24.22], [-2.2, 1.27, 24.22], [-6.59, -1.27, 24.22], [-4.39, -2.54, 24.22], [0.0, 0.0, 26.28], [-4.39, 0.0, 26.28], [-2.17, 1.28, 28.12], [-4.41, 2.53, 28.17], [-4.41, -2.53, 28.56], [-6.61, -1.26, 28.31], [-2.51, 3.61, 30.32], [-3.97, 0.27, 30.34], [-6.47, -1.21, 30.91], [-4.28, -2.46, 31.52], [-5.03, -1.17, 43.06], [-4.3, 0.1, 41.09], [-3.56, -1.17, 39.12], [-5.02, -1.19, 37.13], [-4.27, 0.06, 35.13], [-3.47, -1.17, 33.17], [-7.23, -2.44, 43.06], [-6.49, -1.17, 41.09], [-5.76, -2.44, 39.12], [-7.21, -2.46, 37.13], [-6.49, -1.2, 35.13], [-5.8, -2.51, 33.18], [-7.23, 0.1, 43.06], [-4.3, -2.44, 41.09], [-5.76, 0.1, 39.12], [-7.21, 0.08, 37.13], [-4.28, -2.47, 35.1], [-5.71, 0.04, 33.19], [-2.83, 0.1, 43.06], [-2.1, 1.37, 41.09], [-1.37, 0.1, 39.12], [-2.83, 0.08, 37.14], [-2.08, 1.33, 35.14], [-1.38, 0.08, 33.18], [-2.83, 2.64, 43.06], [-6.49, -3.7, 41.09], [-7.96, -1.17, 39.12], [-2.82, 2.62, 37.14], [-6.47, -3.75, 35.13], [-7.99, -1.24, 33.16], [-5.03, 1.37, 43.06], [-2.1, -1.17, 41.09], [-3.56, 1.37, 39.12], [-5.02, 1.35, 37.13], [-2.07, -1.2, 35.15], [-3.5, 1.37, 33.2]], "largest_force_eV_per_A": 0.065}, "notes_on_the_results": {"warnings": ["SrAgP's bare levels, and so the dipole, are those of its partly filled plane, and may be far from a real surface's. So may the line-up, where the crystals hardly bond.", "The Fermi level has reached r²SCAN's own valence band, whose carriers hold it back, so the barriers are less sure. The edges are read just behind the relaxed atoms.", "The joined cell has rearranged, moving an atom of Ag in SrAgP by 1.6 Å, and another search could end elsewhere."]}, "run_times": ["structure search with the learned potential PET-MAD and D3 (72 atoms): 173 s on 16 vCPUs (AMD EPYC).", "r²SCAN+rVV10 potentials and edges of a bulk crystal in our DFT code (6 atoms): 4 s on 16 vCPUs (AMD EPYC).", "HSE06 band edges of a bulk crystal in our DFT code (6 atoms): 20 s on 16 vCPUs (Intel Xeon).", "r²SCAN+rVV10 relaxation of a slab in our DFT code, 5 runs (36 to 72 atoms): 35 to 1,271 s each on 16 vCPUs (AMD EPYC, Intel Xeon).", "r²SCAN+rVV10 single point of a slab in our DFT code, 3 runs (36 to 72 atoms): 73 to 497 s each on 16 vCPUs (AMD EPYC).", "r²SCAN+rVV10 single point of a slab in our DFT code (36 atoms): 302 s on 16 vCPUs (Intel Xeon)."]}